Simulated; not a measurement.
{"property": "segregation of a dopant, solute or vacancy to a planar fault", "host": "Nb", "host_structure": "bcc", "fault": "coherent twin boundary on (1 1 2)", "guest": "Pb on a site of Nb", "series": ["Guests on sites of Nb at the coherent twin boundary on (1 1 2) in bcc Nb"], "definition": "A segregation energy is that of the cell with the guest at a site, less that with it at the reference, 8.8 Å from the fault's middle. A negative one means that the fault binds the guest. The crystal is mirrored across the boundary. As the clean fault relaxed, its two sides moved 0.5 Å sideways from the ideal structure's.", "method": "r²SCAN, with plane waves and PAW, in a fixed periodic cell of 156 sites, in which the faults lie 18 Å apart and the guest 9.3 Å from its images. The learned potential PET-MAD, which knows no charge, relaxed 15 starts, with the guest or its neighbours pushed off each site. r²SCAN relaxed every atom, from each ideal site, keeping each start's symmetry, with each grain's centre held sideways. The plane waves faded out smoothly about a cutoff of 330 eV, with Gaussian smearing of 0.2 eV, and energies are taken to zero width. It was relaxed on 4×4×1 k-points, and its energy is on 7×6×2 (generalised). The DFT code's search for lower electronic states ran on each final structure, on the coarser mesh, and included magnetic ones. PBEsol and RPBE repeated the main sites as single points on r²SCAN's structures, at 300 and 300 eV. The structures were scaled by 0.991 for PBEsol and 1.008 for RPBE, which brings the pure host to that functional's own volume. There is no spin–orbit coupling, and no vibration or temperature. Neighbours are listed out to 3.49 Å, or to 1.22 times the nearest one's distance if that is more.", "known_errors": "These segregation energies haven't been checked against measurements. Wider or longer cells, or denser k-meshes, moved the energies of ten substitutional solutes in nonmagnetic elemental metals by 0.005 eV (5%) on average, and at most by 0.02. Larger cells weren't tried in compounds. A search with three times the starts and no symmetry changed one of 13 cases drawn at random, none of them an interstitial, by over 0.01 eV. That was Ni in TiN, by 0.06, which can leave its site in several directions. A metal's expansion is an estimate, corrected by the finer mesh's stress and a guessed stiffness, and can differ by 0.05 Å from its relaxed structure's.", "doubts": ["Some of these results are doubtful; see the notes after them."], "segregation_energy_on_the_site_nearest_the_fault's_middle_eV": {"r2SCAN": -0.001, "PBEsol": -0.04, "RPBE": -0.034}, "agreement": "A method is within 0.01 of zero, so the sign is unsure. They span 0.039, or 156% of their mean size.", "sites": [{"height_ang": -0.68, "segregation_energy_eV": {"r2SCAN": -0.001, "PBEsol": -0.04, "RPBE": -0.034}, "r2SCAN": {"without_the_guest": {"neighbours_ang": "1 Nb at 2.805, 2 Nb at 2.842, 2 Nb at 2.861, 1 Nb at 2.908, 4 Nb at 3.060, 1 Nb at 3.242, 2 Nb at 3.380", "bader_charge_e": 0.01}, "neighbours_ang": "3 Nb at 2.925, 1 Nb at 2.947, 1 Nb at 2.964, 1 Nb at 2.992, 2 Nb at 3.078, 2 Nb at 3.113, 1 Nb at 3.222, 2 Nb at 3.351", "move_off_the_site_ang": 0.06, "bader_charge_e": -0.96, "segregation_on_the_coarser_mesh_eV": 0.022}}, {"height_ang": -2.06, "segregation_energy_eV": {"r2SCAN": 0.174, "PBEsol": 0.146, "RPBE": 0.126}, "r2SCAN": {"without_the_guest": {"neighbours_ang": "1 Nb at 2.805, 1 Nb at 2.829, 4 Nb at 2.844, 2 Nb at 2.861, 1 Nb at 3.287, 2 Nb at 3.299, 2 Nb at 3.380", "bader_charge_e": -0.03}, "neighbours_ang": "2 Nb at 2.922, 1 Nb at 2.929, 1 Nb at 2.938, 2 Nb at 2.949, 2 Nb at 2.959, 1 Nb at 3.203, 2 Nb at 3.277, 2 Nb at 3.402", "move_off_the_site_ang": 0.1, "bader_charge_e": -0.98, "segregation_on_the_coarser_mesh_eV": 0.172}}, {"height_ang": -3.38, "segregation_energy_eV": {"r2SCAN": 0.166}, "r2SCAN": {"without_the_guest": {"neighbours_ang": "2 Nb at 2.846, 1 Nb at 2.851, 2 Nb at 2.861, 2 Nb at 2.866, 1 Nb at 2.908, 1 Nb at 3.242, 2 Nb at 3.289, 2 Nb at 3.299, 1 Nb at 3.320", "bader_charge_e": 0.02}, "neighbours_ang": "3 Nb at 2.948, 1 Nb at 2.963, 2 Nb at 2.968, 1 Nb at 2.977, 1 Nb at 3.016, 1 Nb at 3.247, 2 Nb at 3.264, 2 Nb at 3.304, 1 Nb at 3.325", "move_off_the_site_ang": 0.03, "bader_charge_e": -0.95, "segregation_on_the_coarser_mesh_eV": 0.173}}, {"height_ang": -7.44, "segregation_energy_eV": {"r2SCAN": -0.042}, "r2SCAN": {"without_the_guest": {"neighbours_ang": "5 Nb at 2.859, 3 Nb at 2.866, 1 Nb at 3.295, 4 Nb at 3.304, 1 Nb at 3.319", "bader_charge_e": 0.0}, "neighbours_ang": "5 Nb at 2.966, 2 Nb at 2.970, 1 Nb at 2.975, 2 Nb at 3.296, 3 Nb at 3.304, 1 Nb at 3.321", "move_off_the_site_ang": 0.0, "bader_charge_e": -0.97, "segregation_on_the_coarser_mesh_eV": -0.058}}, {"height_ang": -8.78, "role": "the reference", "stands_at_eV": 0.0, "r2SCAN": {"without_the_guest": {"neighbours_ang": "8 Nb at 2.861, 6 Nb at 3.305", "bader_charge_e": 0.0}, "neighbours_ang": "6 Nb at 2.966, 2 Nb at 2.972, 6 Nb at 3.302", "move_off_the_site_ang": 0.0, "bader_charge_e": -0.97}}], "relaxation_volume_at_the_reference_from_the_cell's_pressure_r2SCAN_ang3": 5.3, "clean_fault_r2SCAN": {"energy_mJ_per_m2": 239, "expansion_along_the_normal_ang": 0.03, "volume_for_each_site_ang3": 18.06}, "perfect_crystal_r2SCAN": {"space_group": "Im-3m (229)", "unstrained_cell_to_which_the_indices_refer": {"a_ang": 3.304, "b_ang": 3.304, "c_ang": 3.304, "alpha": 90.0, "beta": 90.0, "gamma": 90.0}, "bulk_modulus_at_fixed_shape_and_sites_GPa": 174}, "structures_r2SCAN": {"about": "The atoms are those nearest the guest, in Å from it, with z along the fault's normal.", "cell_ang": [[0.0, -9.344, 0.0], [8.583, 4.672, 0.0], [0.0, 0.0, 35.13]], "at_a_height_of_-0.68_ang": ["Pb 0.000 0.000 0.000", "Nb -0.551 0.000 2.871", "Nb 0.909 -2.405 -1.396", "Nb 0.909 2.405 -1.396", "Nb -2.947 0.000 0.039", "Nb -1.076 0.000 -2.762", "Nb 2.991 0.000 0.092", "Nb -1.412 2.323 1.444", "Nb -1.412 -2.323 1.444", "Nb 1.510 -2.323 1.419", "Nb 1.510 2.323 1.419", "Nb 1.831 0.000 -2.651", "Nb -1.983 2.344 -1.342", "Nb -1.983 -2.344 -1.342", "Nb 2.359 0.000 2.855", "Nb -3.418 0.000 2.824", "Nb 3.747 -2.337 -1.323", "Nb 3.747 2.337 -1.323", "Nb -0.074 -2.346 -4.033", "Nb -0.074 2.346 -4.033", "Nb 0.065 4.672 0.048", "Nb -3.891 0.000 -2.677", "Nb 0.392 -2.325 4.138", "Nb 0.392 2.325 4.138", "Nb -4.245 2.332 1.433", "Nb -4.245 -2.332 1.433"], "at_the_reference": ["Pb 0.000 0.000 0.000", "Nb 0.984 -2.419 -1.405", "Nb -0.984 2.419 1.405", "Nb 0.984 2.419 -1.405", "Nb -0.984 -2.419 1.405", "Nb 2.969 0.000 -0.005", "Nb -2.969 0.000 0.005", "Nb 0.984 0.000 2.804", "Nb -0.984 0.000 -2.804", "Nb 1.911 -2.329 1.350", "Nb -1.911 2.329 -1.350", "Nb 1.911 2.329 1.350", "Nb -1.911 -2.329 -1.350", "Nb 1.902 0.000 -2.700", "Nb -1.902 0.000 2.700", "Nb 0.000 4.672 0.000", "Nb 3.816 0.000 2.713", "Nb -3.816 0.000 -2.713", "Nb -3.830 2.339 1.349", "Nb 3.830 -2.339 -1.349", "Nb -3.830 -2.339 1.349", "Nb 3.830 2.339 -1.349", "Nb 0.011 -2.340 4.078", "Nb -0.011 -2.340 -4.078", "Nb 0.011 2.340 4.078", "Nb -0.011 2.340 -4.078"]}, "notes_on_the_results": {"doubts": ["The two farthest sites differ by 0.042 eV, or 24% of the largest energy near the fault, so the reference is that uncertain."]}, "run_times": ["r²SCAN relaxation of the perfect crystal, in the DFT code (1 atoms): 10 s on 8 vCPUs (AMD EPYC).", "a search of a boundary's structures on the learned potential PET-MAD (26 atoms): 52 s on 16 vCPUs (AMD EPYC).", "r²SCAN relaxation of a fault, with single points of it and of the perfect crystal, in the DFT code (26 atoms): 2,596 s on 16 vCPUs (Intel Xeon).", "a search of a guest's sites and forms on the learned potential PET-MAD (156 atoms): 30 s on 16 vCPUs (Intel Xeon).", "r²SCAN runs of the wide cell without a guest, in the DFT code, 2 runs (156 atoms): 134 to 1,792 s each on 16 vCPUs (AMD EPYC, AMD EPYC 9755).", "r²SCAN relaxation and single point of a guest at one site, in the DFT code, 5 runs (156 atoms): 1,030 to 2,034 s each on 32 vCPUs (AMD EPYC, AMD EPYC 9755).", "PBEsol search for the perfect crystal's volume, in the DFT code (1 atoms): 4 s on 8 vCPUs (AMD EPYC).", "PBEsol single points on r²SCAN's structures, in the DFT code, 3 runs (156 atoms): 910 to 1,172 s each on 16 vCPUs (AMD EPYC 9755, Intel Xeon 6975P-C).", "RPBE search for the perfect crystal's volume, in the DFT code (1 atoms): 4 s on 8 vCPUs (AMD EPYC).", "RPBE single points on r²SCAN's structures, in the DFT code, 3 runs (156 atoms): 1,009 to 1,134 s each on 16 vCPUs (AMD EPYC 9755)."]}